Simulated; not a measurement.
{"material": "P2₁2₁2₁ BaGeO₃(001) on R-3c AlF₃(0001)", "family": "junctions of semiconductors and insulators", "design": {"substrate": "AlF3", "film": "BaGeO3", "fit": 1}, "method": "One abrupt interface between two stoichiometric slabs in vacuum, at 0 K, with the film strained to the substrate. Indices are on the axes of each space group's standard setting. Each crystal was relaxed beforehand in r²SCAN+rVV10 in VASP. The learned potential PET-MAD ranked its faces and endings, and with D3 chose the arrangement, and but for magnetic metals and some other magnets set the film's thinning and inner displacements and each slab's far face, which DFT holds as they are. r²SCAN+rVV10 in our DFT code (PAW, 480 eV, dipole correction) relaxed up to 6 Å on each side of the interface, and the same atoms of each slab alone, for up to three pairs of endings. The values are those of the pair with the highest work of separation less the cost of its two cuts, which is the potential's less what the bare slabs gain in DFT. Band edges are those of the unstrained bulk crystals in HSE06, plus any spin–orbit shift from r²SCAN in VASP, lined up by the atoms' potentials in each slab's middle, and followed to the interface along any field there.", "check_against_measurements": {"summary": "The valence offsets were compared with published measurements on 103 pairs, whatever face was measured, and the conduction offsets on 40, many of them derived from measured gaps. They were 0.91 and 0.93 eV off (root mean square). Half of the valence offsets were within 0.38 eV, but 19 missed by over 1 eV, and the worst by 3.9 eV. Sorted afterwards, those with a face that is said to be made neutral by a partly filled plane, or with a warning of a field, did no better than predicting no change, and those with a gap of over 6 eV were about 1.2 eV off. The work and the dipole are unchecked. About a fifth of the library was added after this comparison: most of its magnets, ordered alloys and semimetals, every crystal of over 24 atoms, and those with Pr, Nd or a noble gas.", "properties": {"valence offset": {"bar": "missed, with a mean error in a change of 0.92 eV, against a bar of 0.35 and 1.76 for predicting no change", "least_change_taken_as_resolved": "0.95 eV"}, "conduction offset": {"bar": "missed, with a mean error in a change of 0.70 eV, against a bar of 0.35 and 1.42 for predicting no change", "least_change_taken_as_resolved": "0.95 eV"}}}, "known_limit": "Our DFT code often warns that a k-mesh, which is shifted off Γ, lacks the crystal's symmetry. For 107 bulk crystals with that warning, the HSE06 gaps were within 0.1 eV of VASP's. Its effect on the slabs is untested.", "warnings": ["Nothing tests how far the two crystals would react in time, or whether this interface could be grown. Other faces, endings or oxygen contents can give very different values."], "caution": "Some of these results are doubtful; see the notes after them.", "substrate": {"formula": "AlF3", "space_group": "R-3c", "lattice_lengths_A": [4.795, 4.795, 12.48], "face": "(0001)", "cells_in_the_ending": 2, "outer_planes_before_relaxing": "F, Al at 1.0 Å, F₅ at 2.1 Å", "on_the_relaxed_bare_face": "each element's outermost atom lies at a depth of 0.0 Å for F and 1.6 Å for Al", "hse06_gap_eV": 10.75, "r2scan_rvv10_gap_without_spin_orbit_coupling_eV": 9.22, "spin_orbit_coupling_included": false, "bare_ionisation_energy_eV": 13.73, "bare_electron_affinity_eV": 2.99}, "film": {"formula": "BaGeO3", "space_group": "P2_12_12_1", "lattice_lengths_A": [4.594, 5.7, 12.793], "face": "(001)", "cells_in_the_ending": 1, "outer_planes_before_relaxing": "O, Ba at 0.5 Å, GeO at 1.2 Å, O at 1.6 Å", "on_the_relaxed_bare_face": "each element's outermost atom lies at a depth of 0.0 Å for O, 0.5 Å for Ba and 1.2 Å for Ge", "note": "The lattice lengths are the unstrained crystal's, and the bare levels the strained film's.", "hse06_gap_eV": 5.51, "r2scan_rvv10_gap_without_spin_orbit_coupling_eV": 4.32, "spin_orbit_coupling_included": true, "bare_ionisation_energy_eV": 6.67, "bare_electron_affinity_eV": 1.17}, "fit": "3 cells of BaGeO₃(001) on 4 of AlF₃(0001), with [100] along [11-20], in 79.7 Å² and 234 atoms; the film is strained by +4.4% and −2.9% in the plane and −0.2% along its normal", "values": {"valence_offset_eV": 4.06, "conduction_offset_eV": -1.18, "work_of_separation_J_per_m2": 1.1, "shortest_distance_across_A": 1.75, "interface_dipole_eV": -3.0, "alignment": "straddling (type I), with the lower conduction edge in BaGeO₃ and the higher valence edge in BaGeO₃"}, "standard_errors": {}, "definitions": {"valence_offset_eV": "The film's valence edge less the substrate's.", "conduction_offset_eV": "The film's conduction edge less the substrate's.", "work_of_separation_J_per_m2": "The energy to part the interface into two relaxed slabs, with the film still strained.", "shortest_distance_across_A": "The shortest distance between an atom of the substrate and one of the film.", "interface_dipole_eV": "How far joining raises the film's levels against the substrate's, from where a common vacuum level puts them."}, "search": ["the learned potential PET-MAD, with D3's dispersion, relaxed 64 placings of 2 pairs of endings, and has a work of separation of 1.04 J/m² for this one", "AlF₃(0001) is made neutral by a partly filled outer plane, and ends, before relaxing and in 2 cells of its face, in F, Al at 1.0 Å, F₅ at 2.1 Å", "BaGeO₃ ends, before relaxing and in one cell of its face, in O, Ba at 0.5 Å, GeO at 1.2 Å, O at 1.6 Å", "BaGeO₃ is chiral, and the search may have laid it in either hand"], "other_endings": ["in the same DFT with AlF₃ ending in F₃, Al₂ at 1.0 Å, F₆ at 2.1 Å, which ranks 0.41 J/m² behind: valence offset +5.22 eV, conduction offset −0.02 eV, dipole −2.56 eV and work of separation 0.74 J/m², with a bare ionisation energy of 14.45 eV for AlF₃ and O–Al nearest across (its joined cell's furthest atom, of F, moved 2.08 Å; less sure, for a rearranged joined cell and a rearranged bare slab)"], "bonding": "shortest distance across 1.75 Å (O–Al, the film's atom first); contacts within 1.17 times their covalent radii and 0.7 Å of both atoms' shortest: O–Al 3.8 per nm² at 1.75–1.90 Å, Ba–F 10.0 per nm² at 2.51–3.06 Å", "structure": {"cell_A": [[-2.398, 4.153, 0.0], [-14.385, -8.305, 0.0], [0.0, 0.0, 51.84]], "symbols": "F Al F F F F F Al Al F F F F F F Al Al F F F F F F Al Al F F F F F F Al Al F F F F F F Al Al F F F F F F Al Al F F F F F F Al Al F F F F F F Al Al F F F F F Al F F Al F F F F F Al Al F F F F F F Al Al F F F F F F Al Al F F F F F F Al Al F F F F F F Al Al F F F F F F Al Al F F F F F F Al Al F F F F F F Al Al F F F F F Al F O Ba O Ge O O Ge O Ba O O Ba O Ge O O Ge O Ba O O Ba O Ge O O Ge O Ba O O Ba O Ge O O Ge O Ba O O Ba O Ge O O Ge O Ba O O Ba O Ge O O Ge O Ba O O Ba O Ge O O Ge O Ba O O Ba O Ge O O Ge O Ba O O Ba O Ge O O Ge O Ba O", "substrate_atoms": 144, "positions_from_the_learned_potential_A": [[-2.37, 1.57, 6.57], [-2.34, 1.44, 8.19], [-3.86, 1.64, 8.96], [-1.7, 0.05, 8.95], [-3.75, -1.42, 8.92], [-6.4, -2.19, 8.85], [-15.88, -5.58, 9.0], [-2.48, -1.36, 9.99], [-7.21, -1.46, 10.1], [-3.3, -0.19, 11.11], [-5.31, 1.41, 11.07], [-3.36, 3.02, 11.04], [-8.12, -0.23, 11.03], [-7.75, -2.79, 11.1], [-5.76, -1.04, 11.03], [-4.79, 0.04, 12.1], [-2.41, 4.12, 12.11], [-1.44, 0.24, 13.17], [-1.88, 2.75, 13.13], [-3.85, 1.14, 13.17], [-6.24, 0.28, 13.15], [-4.33, -1.38, 13.13], [-6.24, -3.06, 13.13], [-2.4, 1.38, 14.19], [-7.19, 1.38, 14.19], [-3.35, 2.5, 15.23], [-2.88, -0.0, 15.23], [-0.96, 1.66, 15.23], [-5.75, -1.66, 15.23], [-7.68, -0.0, 15.23], [-5.75, 1.66, 15.23], [-4.8, 2.77, 16.27], [-7.19, -1.38, 16.27], [-8.63, -1.11, 17.31], [-6.71, -2.77, 17.31], [-1.44, -0.27, 17.31], [-3.84, -1.11, 17.31], [-4.31, 1.38, 17.31], [-6.24, -0.27, 17.31], [-2.4, 4.15, 18.35], [-4.8, -0.0, 18.35], [-0.96, 1.11, 19.39], [-2.88, 2.77, 19.39], [-8.15, 0.27, 19.39], [-5.75, 1.11, 19.39], [-5.28, -1.38, 19.39], [-3.35, 0.27, 19.39], [-2.4, 1.38, 20.43], [-7.19, 1.38, 20.43], [-6.25, -2.48, 21.48], [-6.69, -0.0, 21.46], [-1.46, 2.5, 21.52], [-3.82, 1.6, 21.49], [-1.86, -0.04, 21.45], [-3.83, -1.65, 21.47], [-7.27, -1.35, 22.47], [-4.75, 2.72, 22.48], [-8.19, -0.15, 23.45], [-7.84, -2.72, 23.48], [-5.89, -1.13, 23.6], [-3.3, -0.25, 23.45], [-5.34, 1.29, 23.48], [-3.41, 3.01, 23.66], [-0.14, 0.06, 24.76], [-4.72, -0.15, 24.42], [-4.35, -1.33, 25.59], [-6.35, -2.94, 25.56], [-1.79, 0.34, 25.64], [-2.15, 2.76, 25.85], [-4.32, 1.07, 25.59], [-2.95, 1.37, 26.64], [-4.0, 2.47, 27.48], [-9.56, -2.58, 6.57], [-9.54, -2.71, 8.19], [-11.05, -2.51, 8.96], [-8.89, -4.1, 8.95], [-10.95, -5.57, 8.92], [-13.59, -6.35, 8.85], [-8.69, -1.43, 9.0], [-9.67, -5.52, 9.99], [-14.4, -5.61, 10.1], [-10.5, -4.34, 11.11], [-12.5, -2.74, 11.07], [-10.55, -1.13, 11.04], [-15.32, -4.38, 11.03], [-14.94, -6.94, 11.1], [-12.96, -5.19, 11.03], [-11.98, -4.12, 12.1], [-9.6, -0.03, 12.11], [-8.63, -3.91, 13.17], [-9.07, -1.41, 13.13], [-11.04, -3.01, 13.17], [-13.43, -3.88, 13.15], [-11.52, -5.53, 13.13], [-13.43, -7.21, 13.13], [-9.59, -2.77, 14.19], [-14.39, -2.77, 14.19], [-10.55, -1.66, 15.23], [-10.07, -4.15, 15.23], [-8.15, -2.5, 15.23], [-12.94, -5.81, 15.23], [-14.87, -4.15, 15.23], [-12.94, -2.5, 15.23], [-11.99, -1.38, 16.27], [-14.39, -5.54, 16.27], [-15.83, -5.26, 17.31], [-13.9, -6.92, 17.31], [-8.63, -4.43, 17.31], [-11.03, -5.26, 17.31], [-11.5, -2.77, 17.31], [-13.43, -4.43, 17.31], [-9.59, -0.0, 18.35], [-11.99, -4.15, 18.35], [-8.15, -3.04, 19.39], [-10.07, -1.38, 19.39], [-15.34, -3.88, 19.39], [-12.94, -3.04, 19.39], [-12.47, -5.54, 19.39], [-10.55, -3.88, 19.39], [-9.59, -2.77, 20.43], [-14.39, -2.77, 20.43], [-13.41, -6.57, 21.56], [-13.95, -4.12, 21.56], [-8.69, -1.6, 21.43], [-11.02, -2.56, 21.52], [-9.06, -4.17, 21.45], [-11.0, -5.82, 21.51], [-14.43, -5.49, 22.62], [-11.93, -1.4, 22.51], [-15.44, -4.44, 23.72], [-14.91, -6.9, 23.62], [-13.01, -5.11, 23.72], [-10.44, -4.35, 23.5], [-12.42, -2.72, 23.7], [-10.53, -1.09, 23.59], [-7.22, -4.01, 24.55], [-11.77, -4.15, 24.59], [-11.51, -5.45, 25.65], [-13.73, -7.28, 25.95], [-8.71, -3.81, 25.7], [-8.96, -1.25, 25.5], [-11.05, -3.03, 25.81], [-9.31, -2.44, 26.71], [-10.41, -1.48, 27.61], [-10.39, -0.66, 45.27], [-5.6, -0.79, 44.84], [-7.87, 0.79, 44.27], [-9.18, -0.33, 44.13], [-8.27, -1.89, 43.8], [-7.46, -4.2, 42.45], [-8.43, -2.69, 42.2], [-5.27, -0.51, 42.13], [-7.39, 0.95, 41.4], [-7.71, -1.85, 40.89], [-6.51, 1.62, 39.02], [-8.73, -2.28, 38.52], [-8.94, 0.31, 37.88], [-5.22, -2.76, 37.73], [-6.05, -1.17, 37.41], [-6.85, 1.13, 36.11], [-5.89, -0.38, 35.79], [-9.05, -2.6, 35.65], [-9.33, 0.11, 35.0], [-6.68, -1.18, 34.49], [-10.38, -0.7, 32.38], [-5.62, -0.95, 32.18], [-7.84, 0.6, 32.24], [-9.01, -0.34, 31.41], [-8.18, -1.87, 30.9], [-6.84, -3.84, 29.75], [-8.34, -2.92, 29.46], [-5.4, -0.22, 28.39], [-5.08, -2.87, 27.82], [-7.98, -2.29, 27.85], [-15.18, -3.43, 45.27], [-10.4, -3.56, 44.84], [-12.67, -1.98, 44.27], [-13.97, -3.1, 44.13], [-13.07, -4.66, 43.8], [-12.26, -6.97, 42.45], [-13.23, -5.46, 42.2], [-10.07, -3.28, 42.13], [-12.19, -1.82, 41.4], [-12.51, -4.62, 40.89], [-11.3, -1.15, 39.02], [-13.53, -5.05, 38.52], [-13.74, -2.46, 37.88], [-10.02, -5.52, 37.73], [-10.85, -3.94, 37.41], [-11.65, -1.64, 36.11], [-10.68, -3.15, 35.79], [-13.85, -5.37, 35.65], [-14.13, -2.66, 35.0], [-11.47, -3.94, 34.49], [-15.57, -3.46, 32.66], [-10.62, -3.51, 32.11], [-10.68, -6.14, 32.36], [-14.26, -2.99, 31.65], [-13.32, -4.5, 31.27], [-12.36, -6.68, 29.96], [-13.38, -5.19, 29.64], [-9.82, -3.78, 29.41], [-10.5, -5.92, 28.04], [-12.64, -4.33, 28.37], [-5.59, 2.11, 45.27], [-15.19, -6.33, 44.84], [-3.08, 3.56, 44.27], [-4.38, 2.44, 44.13], [-3.48, 0.88, 43.8], [-2.67, -1.43, 42.45], [-3.64, 0.07, 42.2], [-14.86, -6.04, 42.13], [-2.6, 3.72, 41.4], [-2.92, 0.92, 40.89], [-16.1, -3.92, 39.02], [-3.94, 0.49, 38.52], [-4.15, 3.07, 37.88], [-0.43, 0.01, 37.73], [-1.26, 1.6, 37.41], [-16.44, -4.41, 36.11], [-15.48, -5.91, 35.79], [-4.26, 0.17, 35.65], [-4.54, 2.88, 35.0], [-1.88, 1.59, 34.49], [-5.37, 2.4, 32.64], [-1.17, 1.97, 32.05], [-0.97, -0.49, 30.9], [-4.64, 2.52, 31.09], [-3.9, 0.91, 30.74], [-3.51, -1.55, 29.83], [-3.9, 0.07, 29.17], [-14.96, -5.81, 29.39], [-14.35, -8.25, 28.52], [-2.57, 0.6, 28.16]], "relaxed_positions_A": [[-2.37, 1.57, 6.57], [-2.34, 1.44, 8.19], [-3.86, 1.64, 8.96], [-1.7, 0.05, 8.95], [-3.75, -1.42, 8.92], [-6.4, -2.19, 8.85], [-15.88, -5.58, 9.0], [-2.48, -1.36, 9.99], [-7.21, -1.46, 10.1], [-3.3, -0.19, 11.11], [-5.31, 1.41, 11.07], [-3.36, 3.02, 11.04], [-8.12, -0.23, 11.03], [-7.75, -2.79, 11.1], [-5.76, -1.04, 11.03], [-4.79, 0.04, 12.1], [-2.41, 4.12, 12.11], [-1.44, 0.24, 13.17], [-1.88, 2.75, 13.13], [-3.85, 1.14, 13.17], [-6.24, 0.28, 13.15], [-4.33, -1.38, 13.13], [-6.24, -3.06, 13.13], [-2.4, 1.38, 14.19], [-7.19, 1.38, 14.19], [-3.35, 2.5, 15.23], [-2.88, 0.0, 15.23], [-0.96, 1.66, 15.23], [-5.75, -1.66, 15.23], [-7.68, 0.0, 15.23], [-5.75, 1.66, 15.23], [-4.8, 2.77, 16.27], [-7.19, -1.38, 16.27], [-8.63, -1.11, 17.31], [-6.71, -2.77, 17.31], [-1.44, -0.27, 17.31], [-3.84, -1.11, 17.31], [-4.31, 1.38, 17.31], [-6.24, -0.27, 17.31], [-2.4, 4.15, 18.35], [-4.8, 0.0, 18.35], [-0.96, 1.11, 19.39], [-2.88, 2.77, 19.39], [-8.15, 0.27, 19.39], [-5.75, 1.11, 19.39], [-5.28, -1.38, 19.39], [-3.35, 0.27, 19.39], [-2.4, 1.38, 20.43], [-7.19, 1.38, 20.43], [-6.24, -2.46, 21.48], [-6.7, -0.0, 21.47], [-1.48, 2.5, 21.5], [-3.82, 1.6, 21.48], [-1.85, -0.04, 21.43], [-3.82, -1.64, 21.45], [-7.27, -1.38, 22.51], [-4.75, 2.73, 22.47], [-8.21, -0.21, 23.47], [-7.77, -2.76, 23.53], [-5.85, -1.11, 23.59], [-3.29, -0.22, 23.41], [-5.32, 1.31, 23.47], [-3.42, 3.02, 23.63], [-0.15, 0.08, 24.72], [-4.69, -0.13, 24.4], [-4.29, -1.32, 25.55], [-6.24, -3.06, 25.63], [-1.81, 0.35, 25.58], [-2.12, 2.79, 25.8], [-4.3, 1.08, 25.6], [-2.89, 1.41, 26.62], [-3.96, 2.52, 27.44], [-9.56, -2.58, 6.57], [-9.54, -2.71, 8.19], [-11.05, -2.51, 8.96], [-8.89, -4.1, 8.95], [-10.95, -5.57, 8.92], [-13.59, -6.35, 8.85], [-8.69, -1.43, 9.0], [-9.67, -5.52, 9.99], [-14.4, -5.61, 10.1], [-10.5, -4.34, 11.11], [-12.5, -2.74, 11.07], [-10.55, -1.13, 11.04], [-15.32, -4.38, 11.03], [-14.94, -6.94, 11.1], [-12.96, -5.19, 11.03], [-11.98, -4.12, 12.1], [-9.6, -0.03, 12.11], [-8.63, -3.91, 13.17], [-9.07, -1.41, 13.13], [-11.04, -3.01, 13.17], [-13.43, -3.88, 13.15], [-11.52, -5.53, 13.13], [-13.43, -7.21, 13.13], [-9.59, -2.77, 14.19], [-14.39, -2.77, 14.19], [-10.55, -1.66, 15.23], [-10.07, -4.15, 15.23], [-8.15, -2.5, 15.23], [-12.94, -5.81, 15.23], [-14.87, -4.15, 15.23], [-12.94, -2.5, 15.23], [-11.99, -1.38, 16.27], [-14.39, -5.54, 16.27], [-15.83, -5.26, 17.31], [-13.9, -6.92, 17.31], [-8.63, -4.43, 17.31], [-11.03, -5.26, 17.31], [-11.5, -2.77, 17.31], [-13.43, -4.43, 17.31], [-9.59, 0.0, 18.35], [-11.99, -4.15, 18.35], [-8.15, -3.04, 19.39], [-10.07, -1.38, 19.39], [-15.34, -3.88, 19.39], [-12.94, -3.04, 19.39], [-12.47, -5.54, 19.39], [-10.55, -3.88, 19.39], [-9.59, -2.77, 20.43], [-14.39, -2.77, 20.43], [-13.43, -6.58, 21.53], [-13.97, -4.13, 21.52], [-8.66, -1.64, 21.44], [-11.01, -2.51, 21.5], [-9.07, -4.16, 21.46], [-11.01, -5.81, 21.47], [-14.46, -5.49, 22.59], [-11.96, -1.39, 22.52], [-15.46, -4.43, 23.68], [-14.96, -6.9, 23.58], [-13.07, -5.15, 23.68], [-10.49, -4.35, 23.49], [-12.49, -2.77, 23.55], [-10.59, -1.08, 23.64], [-7.2, -4.08, 24.65], [-11.86, -4.16, 24.55], [-11.55, -5.51, 25.56], [-13.78, -7.25, 25.91], [-8.65, -3.76, 25.83], [-8.97, -1.39, 25.48], [-11.43, -3.04, 25.78], [-8.95, -2.36, 26.99], [-10.18, -1.29, 27.56], [-10.12, -0.52, 45.22], [-5.33, -0.65, 44.79], [-7.6, 0.93, 44.23], [-8.91, -0.19, 44.08], [-8.0, -1.75, 43.75], [-7.19, -4.06, 42.4], [-8.17, -2.56, 42.15], [-5.0, -0.37, 42.08], [-7.12, 1.09, 41.35], [-7.44, -1.71, 40.84], [-6.24, 1.76, 38.97], [-8.46, -2.14, 38.47], [-8.68, 0.44, 37.83], [-4.95, -2.62, 37.68], [-5.78, -1.03, 37.36], [-6.58, 1.27, 36.06], [-5.62, -0.24, 35.74], [-8.78, -2.46, 35.6], [-9.06, 0.25, 34.95], [-6.41, -1.04, 34.44], [-10.25, -0.51, 32.24], [-5.35, -0.82, 32.17], [-7.64, 0.69, 32.24], [-8.82, -0.17, 31.36], [-8.11, -1.78, 30.86], [-6.51, -3.6, 29.71], [-7.88, -2.57, 29.3], [-5.07, -0.18, 28.45], [-4.68, -2.84, 27.74], [-7.48, -1.7, 27.82], [-14.91, -3.29, 45.22], [-10.13, -3.42, 44.79], [-12.4, -1.84, 44.23], [-13.7, -2.96, 44.08], [-12.8, -4.52, 43.75], [-11.99, -6.83, 42.4], [-12.96, -5.32, 42.15], [-9.8, -3.14, 42.08], [-11.92, -1.68, 41.35], [-12.24, -4.48, 40.84], [-11.03, -1.01, 38.97], [-13.26, -4.91, 38.47], [-13.47, -2.32, 37.83], [-9.75, -5.39, 37.68], [-10.58, -3.8, 37.36], [-11.38, -1.5, 36.06], [-10.41, -3.01, 35.74], [-13.58, -5.23, 35.6], [-13.86, -2.52, 34.95], [-11.2, -3.8, 34.44], [-15.28, -3.33, 32.62], [-10.42, -3.38, 32.07], [-10.4, -6.01, 32.21], [-13.99, -2.9, 31.57], [-13.07, -4.44, 31.25], [-12.1, -6.62, 29.88], [-13.08, -5.1, 29.59], [-9.24, -3.4, 28.56], [-10.25, -5.8, 27.78], [-12.26, -4.16, 28.44], [-5.32, 2.25, 45.22], [-14.92, -6.19, 44.79], [-2.81, 3.69, 44.23], [-4.11, 2.58, 44.08], [-3.21, 1.01, 43.75], [-2.4, -1.29, 42.4], [-3.37, 0.21, 42.15], [-14.59, -5.9, 42.08], [-2.33, 3.86, 41.35], [-2.65, 1.06, 40.84], [-15.83, -3.78, 38.97], [-3.67, 0.63, 38.47], [-3.88, 3.21, 37.83], [-0.16, 0.15, 37.68], [-0.99, 1.74, 37.36], [-16.17, -4.27, 36.06], [-15.21, -5.78, 35.74], [-3.99, 0.31, 35.6], [-4.27, 3.02, 34.95], [-1.61, 1.73, 34.44], [-5.13, 2.42, 32.62], [-0.87, 2.08, 32.02], [-0.68, -0.42, 30.92], [-4.33, 2.57, 31.11], [-3.57, 0.97, 30.78], [-3.16, -1.49, 29.82], [-3.58, 0.13, 29.21], [-14.67, -5.71, 29.29], [-14.14, -8.21, 28.49], [-2.34, 0.78, 28.15]], "largest_force_eV_per_A": 0.137}, "notes_on_the_results": {"warnings": ["AlF₃'s bare levels, and so the dipole, are those of its partly filled plane, and may be far from a real surface's. So may the line-up, where the crystals hardly bond.", "The crystals have begun to react or mix, and the values include that. These atoms have lost at least half of their shortest bonds to their own crystal, and are bonded to the other: 1 F of AlF₃ (from Al to Ba).", "Alone, the slab of AlF₃ has rearranged, moving an atom of F by 1.8 Å. Its bare levels are that slab's, and the work is measured against it."]}, "run_times": ["structure search with the learned potential PET-MAD and D3 (234 atoms): 1,303 s on 16 vCPUs (AMD EPYC).", "r²SCAN+rVV10 potentials and edges of a bulk crystal in our DFT code, 2 runs (8 to 20 atoms): 9 to 19 s each on 16 vCPUs (AMD EPYC).", "HSE06 band edges of a bulk crystal in our DFT code (8 atoms): 10 s on 16 vCPUs (Intel Xeon).", "HSE06 band edges of a bulk crystal in our DFT code (20 atoms): 12 s on 60 vCPUs (AMD EPYC).", "r²SCAN+rVV10 relaxation of a slab in our DFT code, 6 runs (90 to 234 atoms): 106 to 3,849 s each on 16 vCPUs (AMD EPYC, Intel Xeon).", "r²SCAN+rVV10 single point of a slab in our DFT code, 5 runs (90 to 234 atoms): 74 to 483 s each on 16 vCPUs (AMD EPYC, Intel Xeon)."]}